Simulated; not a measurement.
{"formula": "Ba3ScRhO6", "space_group": "R-3c", "property": "effective masses", "method": {"name": "r²SCAN without spin–orbit coupling or phonons, as the bare bands' conductivity masses, averaged over each edge's carriers at 300 K", "program": "The DFT code and BoltzTraP2 26.3.1"}, "notes": ["A carrier's mass is the harmonic mean over directions.", "The distance to the next band is the least at one k-point, among the states within 0.1 eV of the edge.", "Coordinates of k are in the reciprocal axes of the conventional cell.", "The remaining notes are on the crystal's structure and ground state.", "In our tests on compounds of Rh, Ir, Pd, Pt or Au with oxygen or a halogen, the gap in r²SCAN was typically 30 to 50% narrower than HSE06's, which may itself be too wide."], "caution": "Some of these results are doubtful; see the notes after them.", "structure": {"cell": {"a": 10.203, "c": 11.256}, "sites": [["Ba", "18e", 0.3681, 0, 0.25], ["Sc", "6a", 0, 0, 0.25], ["Rh", "6b", 0, 0, 0], ["O", "36f", 0.0186, 0.1636, 0.3798]], "relaxed_in": "r²SCAN", "starting_structure": "a guess, made by putting other elements into another crystal's structure, and relaxing or resizing it with learned potentials"}, "values": {"electron_mass_mₑ": 3.4, "electron_masses_by_direction_mₑ": {"in the ab plane": 4.3, "along c": 2.4}, "electron_density_of_states_mass_mₑ": 9.0, "effective_density_of_conduction_states_at_300_K_per_cm3": 6.8e+20, "conduction_bottom_at": "near k = (0.42, 0, 0.17)", "distance_to_the_next_conduction_band_eV": 0.0, "hole_mass_mₑ": 4.3, "hole_masses_by_direction_mₑ": {"in the ab plane": 22, "along c": 1.7}, "hole_density_of_states_mass_mₑ": 7.5, "effective_density_of_valence_states_at_300_K_per_cm3": 5.1e+20, "valence_top_at": "Γ", "distance_to_the_next_valence_band_eV": 0.03}, "ground_state": {"method": "r²SCAN", "program": "dft", "energy_above_hull_meV_per_atom": 0, "magnetic_order": "none"}, "notes_on_the_results": {"on_the_method": {"known_error": "We have no test on bands as narrow as its electrons' and holes', whose masses depend strongly on the functional, and whose real carriers often hop as small polarons."}}, "run_times": {"this_property": ["r²SCAN single point with band energies, 5 runs (22 atoms, 32 k-points): from 9 s (bands at 28 k-points) to 36 s (bands at 320 k-points) on 16 vCPUs (AMD EPYC), summing to 2.0 min.", "r²SCAN single point with band energies, 2 runs (22 atoms, 32 k-points): 12 s (bands at 10 k-points) and 14 s (bands at 1 k-point) on 4 vCPUs (AMD EPYC).", "BoltzTraP2, band interpolation and Boltzmann transport (22 atoms, 12 bands, 422 irreducible k-points): 16 s on 4 vCPUs (AMD EPYC).", "Together these used 36 vCPU-minutes."]}}